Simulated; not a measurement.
{"series": "Tensile strength of grain boundaries in Cu (fcc): symmetric tilt about [001]", "what_changes": "the tilt angle, which is 0° on (100)", "about": "These values are gathered from the members' own records, and the series may have further members that aren't given here. A pair of members is compared in the methods that have both. The methods disagree on it if two put it in opposite orders, each by more than any stated margin, and it's otherwise too close to tell if one is within that margin. Signs are counted likewise. A percentage is null where the mean size is within the margin. Agreement between methods doesn't show that they're right.", "quantities": [{"quantity": "the ideal tensile strength, in GPa", "methods_and_checks": ["Plane-wave PAW DFT in VASP 6.6.1 (our patched build, which its runs name), at 0 K, without vibrations or spin–orbit coupling. A periodic bicrystal is stretched along its boundaries' normal, with its width held at the bulk's and no shear strain, and its atoms are relaxed at each step. The strength is the highest normal stress on that path. r²SCAN, PBEsol and RPBE each have a path of their own, on their own lattice and with their own random shaking. The cell is too small for a crack or a dislocation to start locally, so this is an ideal strength, far above a real one. In our tests, other shaking and a finer k-mesh changed 15 strengths of six boundaries by a median 2%, but one by over 10% (Cu with Bi), and moved Cu's stresses before the peak by up to 9% of its strength, and Al's by about 5%. Merely rerunning an Ir boundary that rearranges changed its strength by up to 12%. Doubling the cell's narrow side lowered the strength of Mo's Σ5 (310) by 11%, and made the Σ3 (111) of Mo and W give way sooner too, but didn't change that of NiAl's Σ5 (310). A second code, our DFT code, with the unstretched cell's height and shear relaxed, gave seven r²SCAN strengths from 5% lower to 0.5% higher. Ideal strengths of grain boundaries have no lab check, as real ones fail from flaws at far lower stresses."], "members": [{"member": "28°, Σ17 (410)[001] symmetric tilt boundary", "r²SCAN": 15.0, "PBEsol": 16.6, "RPBE": 11.3}, {"member": "37°, Σ5 (310)[001] symmetric tilt boundary", "r²SCAN": 17.5, "PBEsol": 18.6, "RPBE": 12.7}, {"member": "53°, Σ5 (210)[001] symmetric tilt boundary", "r²SCAN": 19.2, "PBEsol": 21.4, "RPBE": 14.8}, {"member": "67°, Σ13 (320)[001] symmetric tilt boundary", "r²SCAN": 15.6, "PBEsol": 20.0, "RPBE": 13.2}], "agreement": {"margin": 1.1, "all methods": {"on_each_member's_sign": {"agree": 4, "disagree": 0}, "on_each_pair's_order": {"agree": 4, "disagree": 1, "too_close_to_tell": 1}}, "PBEsol against r²SCAN": {"on_each_member's_sign": {"agree": 4, "disagree": 0}, "on_each_pair's_order": {"agree": 4, "disagree": 1, "too_close_to_tell": 1}, "mean_difference": 2.33, "mean_absolute_difference_as_percent_of_the_mean_size": 13.8, "mean_absolute_difference_in_changes_between_members_as_percent_of_their_mean_size": 72.4}, "RPBE against r²SCAN": {"on_each_member's_sign": {"agree": 4, "disagree": 0}, "on_each_pair's_order": {"agree": 4, "disagree": 0, "too_close_to_tell": 2}, "mean_difference": -3.82, "mean_absolute_difference_as_percent_of_the_mean_size": 22.7, "mean_absolute_difference_in_changes_between_members_as_percent_of_their_mean_size": 54.5}}}, {"quantity": "its change from that of the perfect crystal, or of the weaker grain where they differ, in per cent", "methods_and_checks": ["Plane-wave PAW DFT in VASP 6.6.1 (our patched build, which its runs name), at 0 K, without vibrations or spin–orbit coupling. A periodic bicrystal is stretched along its boundaries' normal, with its width held at the bulk's and no shear strain, and its atoms are relaxed at each step. The strength is the highest normal stress on that path. r²SCAN, PBEsol and RPBE each have a path of their own, on their own lattice and with their own random shaking. The cell is too small for a crack or a dislocation to start locally, so this is an ideal strength, far above a real one. In our tests, other shaking and a finer k-mesh changed 15 strengths of six boundaries by a median 2%, but one by over 10% (Cu with Bi), and moved Cu's stresses before the peak by up to 9% of its strength, and Al's by about 5%. Merely rerunning an Ir boundary that rearranges changed its strength by up to 12%. Doubling the cell's narrow side lowered the strength of Mo's Σ5 (310) by 11%, and made the Σ3 (111) of Mo and W give way sooner too, but didn't change that of NiAl's Σ5 (310). A second code, our DFT code, with the unstretched cell's height and shear relaxed, gave seven r²SCAN strengths from 5% lower to 0.5% higher. Ideal strengths of grain boundaries have no lab check, as real ones fail from flaws at far lower stresses."], "members": [{"member": "28°, Σ17 (410)[001] symmetric tilt boundary", "r²SCAN": -39.8, "PBEsol": -36.3, "RPBE": -40.8}, {"member": "37°, Σ5 (310)[001] symmetric tilt boundary", "r²SCAN": -27.0, "PBEsol": -25.6, "RPBE": -29.9}, {"member": "53°, Σ5 (210)[001] symmetric tilt boundary", "r²SCAN": -15.5, "PBEsol": -9.3, "RPBE": -13.9}, {"member": "67°, Σ13 (320)[001] symmetric tilt boundary", "r²SCAN": -29.4, "PBEsol": -13.7, "RPBE": -21.4}], "agreement": {"margin": 10.0, "all methods": {"on_each_member's_sign": {"agree": 3, "disagree": 0, "too_close_to_tell": 1}, "on_each_pair's_order": {"agree": 4, "disagree": 0, "too_close_to_tell": 2}}, "PBEsol against r²SCAN": {"on_each_member's_sign": {"agree": 3, "disagree": 0, "too_close_to_tell": 1}, "on_each_pair's_order": {"agree": 4, "disagree": 0, "too_close_to_tell": 2}, "mean_difference": 6.7, "mean_absolute_difference_as_percent_of_the_mean_size": 24.0, "mean_absolute_difference_in_changes_between_members_as_percent_of_their_mean_size": 60.6}, "RPBE against r²SCAN": {"on_each_member's_sign": {"agree": 4, "disagree": 0}, "on_each_pair's_order": {"agree": 4, "disagree": 0, "too_close_to_tell": 2}, "mean_difference": 1.43, "mean_absolute_difference_as_percent_of_the_mean_size": 12.1, "mean_absolute_difference_in_changes_between_members_as_percent_of_their_mean_size": 46.9}}}]}